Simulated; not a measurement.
{"formula": "Rb2RhTe3O12", "space_group": "R-3m", "property": "magnetic ground state among collinear orders", "method": {"name": "r²SCAN", "program": "dft", "known_error": "On insulators without a U in our tests, it told rightly whether a magnet has a net moment or is an antiferromagnet in 124 of 135, missed measured ordered moments by 0.4 μB on average, and gave an order to 9 of 22 that really have none. Its competing phases and elements may have used any of our builds. Put on one zero, their energies agreed within 0.13 meV per atom in nine of ten, but about one magnetic run in fifty ended in another state."}, "notes": ["The moments are spins alone, and a site's is that within a sphere whose radius is about 0.4 of its atom's shortest bond. That holds only a third to three quarters of a 4d or 5d ion's spin.", "A label such as O2 counts that element's sites, in the structure's order.", "The values with spin–orbit coupling rest on a further run, with no atom moved and the spins started along c. All the others leave it out.", "The magnetic orders were compared without spin–orbit coupling, which is strong on Rh, and can change which is lowest."], "caution": "Some of these results are doubtful; see the notes after them.", "values": {"magnetic_order": "antiferromagnetic", "kind_of_order_is_decided_in_this_method": true, "net_moment_μB_per_formula_unit": 0.0, "site_moments_μB": {"Rh": [0.5, -0.5], "O2": [0.09, -0.09, 0.03, -0.03]}, "with_spin_orbit": {"sizes_of_spin_moments_μB": {"Rh": 0.5}}, "without_it_on_the_same_k_points": {"sizes_of_spin_moments_μB": {"Rh": 0.5}}, "list_of_orders": [{"order": "the ground state's order (spins opposed in 1/3 of the Rh–Rh pairs at 7.08 Å, all at 7.21 Å and none at 7.24 Å)", "energy_meV_per_magnetic_atom": -7.5}, {"order": "spins opposed in all of the Rh–Rh pairs at 7.08 Å, none at 7.21 Å and none at 7.24 Å", "energy_meV_per_magnetic_atom": -5.7}, {"order": "parallel spins", "energy_meV_per_magnetic_atom": 0}, {"order": "spins opposed in 1/3 of the Rh–Rh pairs at 7.08 Å, half at 7.21 Å and all at 7.24 Å", "energy_meV_per_magnetic_atom": 1.8}]}, "structure": {"cell": {"a": 7.223, "c": 17.16}, "sites": [["Rb", "6c", 0, 0, 0.3734], ["Rh", "3a", 0, 0, 0], ["Te", "9d", 0.5, 0, 0.5], ["O", "18h", 0.1309, 0.8691, 0.1902], ["O", "18h", 0.1354, 0.8646, 0.9409]], "relaxed_in": "r²SCAN", "starting_structure": "a guess, made by putting other elements into another crystal's structure, and relaxing or resizing it with learned potentials"}, "ground_state": {"method": "r²SCAN", "program": "dft", "energy_above_hull_meV_per_atom": 0}, "notes_on_the_results": {"notes": ["By their coarse meshes of k-points, the list's energies can be several meV off.", "Spins are opposed in 1/3 of the Rh–Rh pairs at 7.08 Å and in 2/3 at 7.22 Å. The spins form alternating (101) layers, 5.9 Å apart. With its spins parallel, the net moment is 1.00 μB per formula unit, which counts the spin outside the spheres too.", "This is the lowest state found from 13 collinear starts. The list's distances and energies, per Rh, are from rougher runs with fewer k-points, on one structure close to the final one. With the two compared states relaxed and with the full k-points, this state lies 7.6 meV per Rh below parallel spins. The list leaves out further states, from +3.5 up.", "The starting structure's symmetry leaves electrons in a partly filled degenerate level, so strains that split it were tried too, and led to this state. Parallel spins weren't found with the same distortion, so the small difference between the two may hold more than a coupling of the spins.", "A distortion to a lower symmetry strains the crystal by up to 0.3% and shifts atoms by up to 0.09 Å, which is averaged out in the structure that is given. Before that averaging, Rh has 6 O (2 at 1.95 and 4 at 1.99 Å).", "The ground state's band edges weren't searched for again with spin–orbit coupling, so its gap with that may be too wide.", "Without a U, the gap in r²SCAN of a compound with moments on an open d shell can be several times too narrow."]}}